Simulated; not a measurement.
{"formula": "Fr4HgAs2", "space_group": "R-3m", "property": "band gap", "method": {"name": "HSE06, without phonons or spin–orbit coupling, but for the values that name the coupling", "program": "dft", "known_error": "In our tests on 27 semiconductors to which it gave under 1 eV, HSE06 missed the measured gap by 0.2 eV on average."}, "notes": ["The change that spin–orbit coupling makes to the gap is from HSE06 made self-consistent with it.", "Coordinates of k are in the reciprocal axes of the conventional cell.", "The remaining notes are on the crystal's structure and ground state.", "Nearly all the compounds of Fr from which the hull is built are copies of like elements' compounds, so a missing competing phase is likelier than usual."], "values": {"band_gap_eV": 0.82, "gap_type": "indirect", "valence_top_at": "zone-boundary point k = (0.5, 0, 0.5)", "conduction_bottom_at": "Γ", "least_direct_gap_eV": 1.18, "least_direct_gap_at": "Γ", "band_gap_with_spin_orbit_eV": 0.82, "least_direct_gap_with_spin_orbit_eV": 1.04}, "structure": {"cell": {"a": 6.319, "c": 29.293}, "sites": [["Fr", "6c", 0, 0, 0.2081], ["Fr", "6c", 0, 0, 0.3781], ["Hg", "3a", 0, 0, 0], ["As", "6c", 0, 0, 0.085]], "relaxed_in": "r²SCAN+rVV10", "starting_structure": "a guess, made by putting other elements into another crystal's structure, with its cell estimated from like compounds, by learned potentials and a fit to DFT's volumes"}, "ground_state": {"method": "r²SCAN+rVV10", "program": "dft", "energy_above_hull_meV_per_atom": 0, "band_gap_eV": 0.47, "band_gap_with_spin_orbit_eV": 0.48, "magnetic_order": "none"}, "run_times": {"this_property": ["HSE06 single point with band energies (7 atoms, 49 k-points, bands at 2 k-points): 18 s on 32 vCPUs (Intel Xeon).", "HSE06 single point with band energies (7 atoms, 16 k-points, bands at 1 k-point): 7 s on 16 vCPUs (AMD EPYC).", "HSE06+SOC single point with band energies (7 atoms, 16 k-points, bands at 1 k-point): 5.5 min on 32 vCPUs (Intel Xeon).", "Together these used 3.1 vCPU-hours."]}}